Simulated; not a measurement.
{"material": "I4/mmm Ba₂ZnN₂(001) on P3₁21 Se(10-10)", "family": "junctions of semiconductors and insulators", "design": {"substrate": "Se", "film": "Ba2ZnN2", "fit": 1}, "method": "One abrupt interface between two stoichiometric slabs in vacuum, at 0 K, with the film strained to the substrate. Indices are on the axes of each space group's standard setting. Each crystal was relaxed beforehand in r²SCAN+rVV10 in VASP. The learned potential PET-MAD ranked its faces and endings, and with D3 chose the arrangement, and but for magnetic metals and some other magnets set the film's thinning and inner displacements and each slab's far face, which DFT holds as they are. r²SCAN+rVV10 in our DFT code (PAW, 480 eV, dipole correction) relaxed up to 6 Å on each side of the interface, and the same atoms of each slab alone, for up to three pairs of endings. The values are those of the pair with the highest work of separation less the cost of its two cuts, which is the potential's less what the bare slabs gain in DFT. Band edges are those of the unstrained bulk crystals in HSE06, plus any spin–orbit shift from r²SCAN in VASP, lined up by the atoms' potentials in each slab's middle, and followed to the interface along any field there.", "check_against_measurements": {"summary": "The valence offsets were compared with published measurements on 103 pairs, whatever face was measured, and the conduction offsets on 40, many of them derived from measured gaps. They were 0.91 and 0.93 eV off (root mean square). Half of the valence offsets were within 0.38 eV, but 19 missed by over 1 eV, and the worst by 3.9 eV. Sorted afterwards, those with a face that is said to be made neutral by a partly filled plane, or with a warning of a field, did no better than predicting no change, and those with a gap of over 6 eV were about 1.2 eV off. The work and the dipole are unchecked. About a fifth of the library was added after this comparison: most of its magnets, ordered alloys and semimetals, every crystal of over 24 atoms, and those with Pr, Nd or a noble gas.", "properties": {"valence offset": {"bar": "missed, with a mean error in a change of 0.92 eV, against a bar of 0.35 and 1.76 for predicting no change", "least_change_taken_as_resolved": "0.95 eV"}, "conduction offset": {"bar": "missed, with a mean error in a change of 0.70 eV, against a bar of 0.35 and 1.42 for predicting no change", "least_change_taken_as_resolved": "0.95 eV"}}}, "warnings": ["Nothing tests whether the two crystals would react, or whether this interface could be grown. Other faces, endings or oxygen contents can give very different values."], "caution": "Some of these results are doubtful; see the notes after them.", "substrate": {"formula": "Se", "space_group": "P3_121", "lattice_lengths_A": [4.312, 4.312, 5.031], "face": "(10-10)", "cells_in_the_ending": 1, "outer_planes_before_relaxing": "Se, Se at 0.9 Å, Se at 1.7 Å", "hse06_gap_eV": 1.57, "r2scan_rvv10_gap_without_spin_orbit_coupling_eV": 1.09, "spin_orbit_coupling_included": true, "bare_ionisation_energy_eV": 5.42, "bare_electron_affinity_eV": 3.85}, "film": {"formula": "Ba2ZnN2", "space_group": "I4/mmm", "lattice_lengths_A": [4.146, 4.146, 12.914], "face": "(001)", "cells_in_the_ending": 1, "outer_planes_before_relaxing": "BaN, Zn at 2.0 Å", "note": "The lattice lengths are the unstrained crystal's, and the bare levels the strained film's.", "hse06_gap_eV": 1.18, "r2scan_rvv10_gap_without_spin_orbit_coupling_eV": 0.67, "spin_orbit_coupling_included": true, "bare_ionisation_energy_eV": 2.25, "bare_electron_affinity_eV": 1.07}, "fit": "5 cells of Ba₂ZnN₂(001) on 4 of Se(10-10), with [010] along [1-210], in 86.8 Å² and 172 atoms; the film is strained by +4.0% and −2.9% in the plane and −0.1% along its normal", "values": {"valence_offset_eV": 0.41, "conduction_offset_eV": 0.02, "work_of_separation_J_per_m2": 1.11, "shortest_distance_across_A": 1.85, "interface_dipole_eV": -2.77, "alignment": "between types I and II, as the two conduction edges are nearly level"}, "standard_errors": {}, "definitions": {"valence_offset_eV": "The film's valence edge less the substrate's.", "conduction_offset_eV": "The film's conduction edge less the substrate's.", "work_of_separation_J_per_m2": "The energy to part the interface into two relaxed slabs, with the film still strained.", "shortest_distance_across_A": "The shortest distance between an atom of the substrate and one of the film.", "interface_dipole_eV": "How far joining raises the film's levels against the substrate's, from where a common vacuum level puts them."}, "search": ["the learned potential PET-MAD, with D3's dispersion, relaxed 32 placings, and has a work of separation of 1.16 J/m² for this one", "Se ends, before relaxing and in one cell of its face, in Se, Se at 0.9 Å, Se at 1.7 Å", "Ba₂ZnN₂ ends, before relaxing and in one cell of its face, in BaN, Zn at 2.0 Å"], "other_endings": [], "bonding": "shortest distance across 1.85 Å (N–Se, the film's atom first); contacts within 1.17 times their covalent radii and 0.7 Å of both atoms' shortest: N–Se 2.3 per nm² at 1.85–1.95 Å, Ba–Se 18.4 per nm² at 3.25–3.91 Å", "structure": {"cell_A": [[4.312, 0.0, 0.0], [0.0, 20.125, 0.0], [0.0, 0.0, 60.48]], "symbols": "Se Se Se Se Se Se Se Se Se Se Se Se Se Se Se Se Se Se Se Se Se Se Se Se Se Se Se Se Se Se Se Se Se Se Se Se Se Se Se Se Se Se Se Se Se Se Se Se Se Se Se Se Se Se Se Se Se Se Se Se Se Se Se Se Se Se Se Se Se Se Se Se Ba N Zn N Ba Ba N Zn N Ba Ba N Zn N Ba Ba N Zn N Ba Ba N Zn N Ba Ba N Zn N Ba Ba N Zn N Ba Ba N Zn N Ba Ba N Zn N Ba Ba N Zn N Ba Ba N Zn N Ba Ba N Zn N Ba Ba N Zn N Ba Ba N Zn N Ba Ba N Zn N Ba Ba N Zn N Ba Ba N Zn N Ba Ba N Zn N Ba Ba N Zn N Ba Ba N Zn N Ba", "substrate_atoms": 72, "positions_from_the_learned_potential_A": [[2.6, 20.02, 6.88], [1.18, 1.6, 7.66], [2.62, 3.26, 8.57], [0.46, 20.11, 10.76], [3.33, 1.68, 11.6], [0.49, 3.35, 12.45], [2.65, 0.0, 14.48], [1.17, 1.68, 15.34], [2.65, 3.35, 16.19], [0.49, 0.0, 18.22], [3.33, 1.68, 19.07], [0.49, 3.35, 19.92], [2.65, 0.0, 21.95], [1.15, 1.67, 22.77], [2.56, 3.39, 23.65], [0.68, 0.09, 25.55], [3.59, 1.74, 26.62], [0.66, 3.58, 27.15], [2.6, 4.93, 6.88], [1.18, 6.63, 7.66], [2.62, 8.29, 8.57], [0.46, 5.02, 10.76], [3.33, 6.71, 11.6], [0.49, 8.39, 12.45], [2.65, 5.03, 14.48], [1.17, 6.71, 15.34], [2.65, 8.39, 16.19], [0.49, 5.03, 18.22], [3.33, 6.71, 19.07], [0.49, 8.39, 19.92], [2.65, 5.03, 21.95], [1.2, 6.75, 22.77], [2.63, 8.41, 23.65], [4.31, 5.42, 25.59], [2.59, 6.41, 26.66], [0.54, 7.11, 29.41], [2.6, 9.96, 6.88], [1.18, 11.66, 7.66], [2.62, 13.32, 8.57], [0.46, 10.05, 10.76], [3.33, 11.74, 11.6], [0.49, 13.42, 12.45], [2.65, 10.06, 14.48], [1.17, 11.74, 15.34], [2.65, 13.42, 16.19], [0.49, 10.06, 18.22], [3.33, 11.74, 19.07], [0.49, 13.42, 19.92], [2.65, 10.06, 21.95], [1.23, 11.75, 22.89], [2.67, 13.43, 23.66], [0.5, 9.32, 26.63], [4.17, 11.51, 27.0], [0.41, 12.17, 29.37], [2.6, 14.99, 6.88], [1.18, 16.69, 7.66], [2.62, 18.35, 8.57], [0.46, 15.08, 10.76], [3.33, 16.77, 11.6], [0.49, 18.45, 12.45], [2.65, 15.09, 14.48], [1.17, 16.77, 15.34], [2.65, 18.45, 16.19], [0.49, 15.09, 18.22], [3.33, 16.77, 19.07], [0.49, 18.45, 19.92], [2.65, 15.09, 21.95], [1.18, 16.74, 22.85], [2.63, 18.44, 23.64], [0.5, 14.69, 26.54], [3.63, 16.67, 26.67], [0.9, 18.53, 27.19], [0.34, 11.31, 53.6], [2.5, 9.3, 53.23], [2.49, 9.3, 51.43], [2.48, 9.31, 49.61], [0.33, 7.29, 49.47], [2.49, 9.3, 47.05], [0.33, 7.29, 46.87], [0.33, 11.31, 45.05], [0.33, 11.31, 43.22], [2.49, 9.3, 43.04], [0.33, 11.31, 40.6], [2.49, 9.3, 40.42], [2.49, 9.3, 38.6], [2.49, 9.3, 36.77], [0.33, 7.29, 36.59], [2.48, 9.28, 34.12], [0.26, 7.52, 34.09], [0.32, 11.16, 32.21], [0.7, 5.96, 30.92], [2.59, 9.52, 29.12], [0.34, 7.29, 53.6], [2.5, 5.28, 53.23], [2.49, 5.28, 51.43], [2.48, 5.28, 49.61], [0.33, 3.26, 49.47], [2.49, 5.28, 47.05], [0.33, 3.26, 46.87], [0.33, 7.29, 45.05], [0.33, 7.29, 43.22], [2.49, 5.28, 43.04], [0.33, 7.29, 40.6], [2.49, 5.28, 40.42], [2.49, 5.28, 38.6], [2.49, 5.28, 36.77], [0.33, 3.26, 36.59], [2.46, 5.17, 34.12], [0.36, 3.41, 34.06], [0.41, 6.94, 32.41], [3.61, 2.48, 30.76], [2.84, 4.81, 29.69], [0.34, 3.26, 53.6], [2.5, 1.25, 53.23], [2.49, 1.25, 51.43], [2.48, 1.26, 49.61], [0.33, 19.36, 49.47], [2.49, 1.25, 47.05], [0.33, 19.36, 46.87], [0.33, 3.26, 45.05], [0.33, 3.26, 43.22], [2.49, 1.25, 43.04], [0.33, 3.26, 40.6], [2.49, 1.25, 40.42], [2.49, 1.25, 38.6], [2.49, 1.25, 36.77], [0.33, 19.36, 36.59], [2.49, 1.24, 34.09], [0.16, 19.45, 34.16], [0.04, 3.07, 32.29], [1.36, 19.14, 30.83], [1.48, 1.3, 29.73], [0.34, 19.36, 53.6], [2.5, 17.35, 53.23], [2.49, 17.35, 51.43], [2.48, 17.36, 49.61], [0.33, 15.34, 49.47], [2.49, 17.35, 47.05], [0.33, 15.34, 46.87], [0.33, 19.36, 45.05], [0.33, 19.36, 43.22], [2.49, 17.35, 43.04], [0.33, 19.36, 40.6], [2.49, 17.35, 40.42], [2.49, 17.35, 38.6], [2.49, 17.35, 36.77], [0.33, 15.34, 36.59], [2.54, 17.34, 34.12], [0.33, 15.37, 34.05], [0.62, 19.37, 32.42], [0.23, 15.54, 30.46], [3.52, 17.95, 29.93], [0.34, 15.34, 53.6], [2.5, 13.33, 53.23], [2.49, 13.33, 51.43], [2.48, 13.33, 49.61], [0.33, 11.31, 49.47], [2.49, 13.33, 47.05], [0.33, 11.31, 46.87], [0.33, 15.34, 45.05], [0.33, 15.34, 43.22], [2.49, 13.33, 43.04], [0.33, 15.34, 40.6], [2.49, 13.33, 40.42], [2.49, 13.33, 38.6], [2.49, 13.33, 36.77], [0.33, 11.31, 36.59], [2.49, 13.37, 34.08], [0.3, 11.41, 33.97], [0.33, 15.44, 32.23], [0.41, 10.68, 30.44], [2.45, 14.63, 29.22]], "relaxed_positions_A": [[2.6, 20.02, 6.88], [1.18, 1.6, 7.66], [2.62, 3.26, 8.57], [0.46, 20.11, 10.76], [3.33, 1.68, 11.6], [0.49, 3.35, 12.45], [2.65, 0.0, 14.48], [1.17, 1.68, 15.34], [2.65, 3.35, 16.19], [0.49, 0.0, 18.22], [3.33, 1.68, 19.07], [0.49, 3.35, 19.92], [2.65, 0.0, 21.95], [1.15, 1.68, 22.77], [2.56, 3.39, 23.68], [0.7, 0.09, 25.51], [3.57, 1.73, 26.55], [0.63, 3.57, 27.15], [2.6, 4.93, 6.88], [1.18, 6.63, 7.66], [2.62, 8.29, 8.57], [0.46, 5.02, 10.76], [3.33, 6.71, 11.6], [0.49, 8.39, 12.45], [2.65, 5.03, 14.48], [1.17, 6.71, 15.34], [2.65, 8.39, 16.19], [0.49, 5.03, 18.22], [3.33, 6.71, 19.07], [0.49, 8.39, 19.92], [2.65, 5.03, 21.95], [1.2, 6.76, 22.76], [2.65, 8.42, 23.66], [4.33, 5.37, 25.52], [2.64, 6.42, 26.57], [0.53, 7.11, 29.33], [2.6, 9.96, 6.88], [1.18, 11.66, 7.66], [2.62, 13.32, 8.57], [0.46, 10.05, 10.76], [3.33, 11.74, 11.6], [0.49, 13.42, 12.45], [2.65, 10.06, 14.48], [1.17, 11.74, 15.34], [2.65, 13.42, 16.19], [0.49, 10.06, 18.22], [3.33, 11.74, 19.07], [0.49, 13.42, 19.92], [2.65, 10.06, 21.95], [1.21, 11.75, 22.86], [2.68, 13.43, 23.65], [0.5, 9.32, 26.6], [4.09, 11.47, 27.0], [0.48, 12.14, 29.33], [2.6, 14.99, 6.88], [1.18, 16.69, 7.66], [2.62, 18.35, 8.57], [0.46, 15.08, 10.76], [3.33, 16.77, 11.6], [0.49, 18.45, 12.45], [2.65, 15.09, 14.48], [1.17, 16.77, 15.34], [2.65, 18.45, 16.19], [0.49, 15.09, 18.22], [3.33, 16.77, 19.07], [0.49, 18.45, 19.92], [2.65, 15.09, 21.95], [1.17, 16.74, 22.85], [2.64, 18.43, 23.65], [0.46, 14.67, 26.44], [3.62, 16.66, 26.58], [0.86, 18.52, 27.17], [0.32, 11.31, 53.61], [2.48, 9.29, 53.24], [2.47, 9.29, 51.44], [2.47, 9.3, 49.62], [0.31, 7.28, 49.48], [2.47, 9.29, 47.06], [0.31, 7.28, 46.88], [0.31, 11.31, 45.06], [0.31, 11.3, 43.23], [2.47, 9.29, 43.05], [0.31, 11.31, 40.61], [2.47, 9.29, 40.43], [2.47, 9.29, 38.61], [2.47, 9.29, 36.78], [0.31, 7.28, 36.61], [2.45, 9.28, 34.12], [0.24, 7.51, 34.07], [0.29, 11.19, 32.2], [0.66, 5.96, 30.9], [2.58, 9.54, 29.14], [0.32, 7.28, 53.61], [2.48, 5.27, 53.24], [2.47, 5.27, 51.44], [2.47, 5.27, 49.62], [0.31, 3.26, 49.48], [2.47, 5.27, 47.06], [0.31, 3.26, 46.88], [0.31, 7.28, 45.06], [0.31, 7.28, 43.23], [2.47, 5.27, 43.05], [0.31, 7.28, 40.61], [2.47, 5.27, 40.43], [2.47, 5.27, 38.61], [2.47, 5.27, 36.78], [0.31, 3.26, 36.61], [2.45, 5.17, 34.11], [0.35, 3.4, 34.06], [0.37, 6.96, 32.38], [3.67, 2.49, 30.72], [2.81, 4.84, 29.72], [0.32, 3.26, 53.61], [2.48, 1.24, 53.24], [2.47, 1.24, 51.44], [2.47, 1.25, 49.62], [0.31, 19.35, 49.48], [2.47, 1.24, 47.06], [0.31, 19.36, 46.88], [0.31, 3.26, 45.06], [0.31, 3.25, 43.23], [2.47, 1.24, 43.05], [0.31, 3.26, 40.61], [2.47, 1.24, 40.43], [2.47, 1.24, 38.61], [2.47, 1.24, 36.78], [0.31, 19.36, 36.61], [2.48, 1.24, 34.07], [0.15, 19.45, 34.15], [0.06, 3.08, 32.27], [1.34, 19.15, 30.8], [1.5, 1.3, 29.7], [0.32, 19.36, 53.61], [2.48, 17.34, 53.24], [2.47, 17.34, 51.44], [2.47, 17.35, 49.62], [0.31, 15.33, 49.48], [2.47, 17.34, 47.06], [0.31, 15.33, 46.88], [0.31, 19.36, 45.06], [0.31, 19.35, 43.23], [2.47, 17.34, 43.05], [0.31, 19.36, 40.61], [2.47, 17.34, 40.43], [2.47, 17.34, 38.61], [2.47, 17.34, 36.78], [0.31, 15.33, 36.61], [2.52, 17.34, 34.1], [0.32, 15.38, 34.03], [0.59, 19.39, 32.4], [0.31, 15.52, 30.41], [3.5, 17.92, 29.92], [0.32, 15.33, 53.61], [2.48, 13.32, 53.24], [2.47, 13.32, 51.44], [2.47, 13.32, 49.62], [0.31, 11.3, 49.48], [2.47, 13.32, 47.06], [0.31, 11.3, 46.88], [0.31, 15.33, 45.06], [0.31, 15.33, 43.23], [2.47, 13.32, 43.05], [0.31, 15.33, 40.61], [2.47, 13.32, 40.43], [2.47, 13.32, 38.61], [2.47, 13.32, 36.78], [0.31, 11.31, 36.61], [2.47, 13.36, 34.07], [0.29, 11.42, 33.97], [0.35, 15.41, 32.2], [0.38, 10.66, 30.44], [2.52, 14.59, 29.15]], "largest_force_eV_per_A": 0.039}, "notes_on_the_results": {"known_limit": "The crystals have begun to react or mix, which the values include, where atoms have lost at least half of their shortest bonds to their own crystal and are bonded to the other: 2 Se of Se (from Se to N), 2 Se of Se (from Se to Ba) and 2 Ba of Ba₂ZnN₂ (from N to Se). Our DFT code often warns that a k-mesh, which is shifted off Γ, lacks the crystal's symmetry. For 107 bulk crystals with that warning, the HSE06 gaps were within 0.1 eV of VASP's. Its effect on the slabs is untested.", "warnings": ["Alone, the slab of Ba₂ZnN₂ has states deep in its gap, as a face that isn't fully reconstructed does. Its bare levels, the dipole and the work may therefore be far from a real surface's.", "The joined cell has next to no gap in r²SCAN, so the offsets depend on how the states there are filled.", "The joined cell has rearranged, moving an atom of Se in Se by 2.3 Å and an atom of Ba in Ba₂ZnN₂ by 1.6 Å, and another search could end elsewhere."]}, "run_times": ["structure search with the learned potential PET-MAD and D3 (172 atoms): 309 s on 16 vCPUs (AMD EPYC).", "r²SCAN+rVV10 potentials and edges of a bulk crystal in our DFT code, 2 runs (3 to 5 atoms): 5 to 14 s each on 16 vCPUs (AMD EPYC, Intel Xeon).", "HSE06 band edges of a bulk crystal in our DFT code, 2 runs (3 to 5 atoms): 9 to 12 s each on 16 vCPUs (AMD EPYC, Intel Xeon).", "r²SCAN+rVV10 relaxation of a slab in our DFT code, 2 runs (100 to 172 atoms): 1,552 to 6,414 s each on 16 vCPUs (AMD EPYC, Intel Xeon).", "r²SCAN+rVV10 single point of a slab in our DFT code (172 atoms): 1,543 s on 60 vCPUs (AMD EPYC).", "r²SCAN+rVV10 relaxation of a slab in our DFT code (72 atoms): 68 s on 16 vCPUs (AMD EPYC).", "r²SCAN+rVV10 single point of a slab in our DFT code (72 atoms): 84 s on 16 vCPUs (AMD EPYC).", "r²SCAN+rVV10 single point of a slab in our DFT code (100 atoms): 388 s on 16 vCPUs (AMD EPYC)."]}